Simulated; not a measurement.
{"series": "Thermal ALD on NiSi(010) with SiH3N(CH3)2", "what_changes": "the metal's precursor", "about": "These values are gathered from the members' own records, and the series may have further members that aren't given here. A pair of members is compared in the methods that have both. The methods disagree on it if two put it in opposite orders, each by more than any stated margin, and it's otherwise too close to tell if one is within that margin. Signs are counted likewise. A percentage is null where the mean size is within the margin. Agreement between methods doesn't show that they're right.", "quantities": [{"quantity": "the lowest temperature at which the film grows, limited or not, in K", "methods_and_checks": ["Our own mean-field simulations of thermal ALD on one face of the film, every 25 °C from 50 to 650 °C, with rate constants from plane-wave DFT: rev-vdW-DF2's structures and vibrations, and each functional's single points. Doses are 10 Pa of the precursor for 2 s and 100 Pa of each co-reactant for 10 s. optB88-vdW is close kin to rev-vdW-DF2, and RPBE has no dispersion, which can give a molecule a false barrier to landing. The model has only the film's own surface and buries free carbon only where a quantity says so, so it can miss the decomposition that ends a real window. It assumes that by-products never return, so that an uphill cycle can run, that a dose of Si or B limits itself, and that just one layer of a compound film can react in a cycle, and mixes freely. It also assumes that H and a co-reactant's own species don't crowd the precursor's, though in DFT's layers they do. Many windows rest on that, so a note gives rev-vdW-DF2's value with shared crowding where it differs. Each cycle has its own list of steps, whose choice can change a carbon-bearing precursor's growth hundreds of times, and decide whether there is any. A full layer can jam, since a step's products need their whole size in it, which can give a false lack of growth. Growth can be very sensitive to those sizes: making one residue 7% smaller cut one cycle's a hundredfold, and giving fragments that differ only in H their own sizes, in place of one, moved some onsets by over 200 K, in several functionals alike. Growth counts as the film's where it's near its composition, the precursor doesn't go on depositing with its residues, and no one foreign solid stays favoured, with over one atom a nm² of its foreign elements on the face, through all the doses (in unlimited growth, the precursor's) of the last cycle, or of most of the last ones where they swing. One usually is after some dose, so a real film may be impure. Growth doesn't count as self-limited where a longer dose of the precursor, or of a co-reactant with Al or Zn, was found to raise the deposit steeply, to several layers. All four functionals put every checked deposition from a halide, a carbonyl or RuO4 too far uphill, by about half of its enthalpy's mean size, so a lack of growth, or etching, may be false even where they agree. This model missed our pass mark against published processes (70% of each outcome right, and temperatures within 50 K, better than guessing their median and 75% in order). So did an earlier version, whose cases guided its changes. It ran at its own doses, on flat faces, and is fitted to no case, but wasn't built blind to any. Growth counted, self-limited or not, at any temperature that the paper tried, unless one foreign solid stayed favoured. The figures are rev-vdW-DF2's. Its new cases are too few for a pass. Of 6 processes that grew the metal, it grew it in 3, but all of those are just old cases with one more dose. In 6 that grew an oxide or a nitride, it grew no metal, but nothing else either. For 7 precursors, its temperatures of decomposition were a mean 219 K from the published ones (42% of the absolute temperature; +162 K with its sign), or 120 K (23%; +40 K) if their carbon can become graphite, against 85 K for guessing their median. Many of the published ones are only upper bounds, and one is disputed. On the old cases, which are no test of the changes, it grew the metal in 19 of the 24 that did (RPBE in 4, and rev-vdW-DF2 in 2 if every adsorbate crowds every other), and wrongly in 3 of the 11 that didn't. It was off by 78 K (16%; +58 K) in 18 lowest reported temperatures of growth, against 47 K for guessing, and by 267 K (50%; +255 K) in 8 of decomposition, or 126 K (24%; +37 K) with graphite, against 86 K. Temperatures outside 50 to 650 °C count as those ends, and without graphite 9 of the 15 precursors didn't decompose below 650 °C. Most of the processes that grew the metal burn the ligands of Ru, Rh or Ir, and none confirms the model's growth from a chloride, or of a silicide or an aluminide. The model also missed our pass mark on published processes for Co, Cu, Ni, Pt, W and four nitrides, with no silicide or aluminide among them. They were listed beforehand, but the model was then changed after runs on closely related cycles, and a few weren't calculated. In rev-vdW-DF2 it grew the metal in 13 of 15 that did (7 if every adsorbate crowds every other, and 4 in RPBE), though two of those were only a Cu precursor's own decomposition. The count stayed at 13 until more of nitrogen's steps were added, which made it 14, but that came after these results had been seen, so the gain is no test. It grew the metal in just 2 of 12 more that had been set aside as poorer tests. It grew a conducting nitride in 2 of 10 that did, and only from 450 °C. Of 28 that gave an oxide, another nitride or nothing, it wrongly grew the conductor in 11 (4 with that crowding), and nothing in 14. With O₂ or O₃ as the only co-reactant, all 12 processes of Co, Cu, Ni and W really gave oxides, but it gave the metal in 7. It was off by a mean 122 K (23% of the absolute temperature; +89 K with its sign) in 11 lowest reported temperatures of growth, most of all on the nitrides, against 79 K for guessing their median. In 11 temperatures of decomposition, many only bounds and none on Cu or Ni, it was off by 264 K (51%; +264 K), or 135 K (26%; +84 K) with graphite, against 66 K. Those figures count as 650 °C the 2 that didn't grow below that, and the 7 that didn't decompose (1 with graphite)."], "members": [{"member": "Ni(CH2CHCH2)2", "note": "None up to 923 K in rev-vdW-DF2, r²SCAN+rVV10, optB88-vdW and RPBE. How much of it would form wasn't calculated. Any metal from the precursor by itself grows at this compound face's rates, though it would soon cover the face, so such growth may be false. As the precursor lands, a ligand already lets go of much of its hold on the metal, so its binding includes that, and its first barriers aren't those of the whole molecule. Whether a search finds such a form is partly chance, and can make similar precursors' binding differ by over 2 eV. The precursor's carbon has no sink in the model's main runs, so any that stays shuts the face, and limits the growth by assumption. A lack of deposition by the precursor alone, or a window's upper end, is therefore no sign that it's stable. In the other limit, if its carbon can also become graphite with no barrier, which may be too easy, the precursor alone first goes on depositing at 150 °C in rev-vdW-DF2. Only bare C atoms and chains become graphite, so any other fragments can jam the face, and delay that by over 100 K. At 50 and 125 °C in rev-vdW-DF2; 125 to 175 °C in r²SCAN+rVV10; 50 to 75 and 125 °C in optB88-vdW; 50 and 175 to 200 °C in RPBE the cycles don't settle, but swing, and their mean is given. Such swings need the model's uniform layer, and may not be real. In rev-vdW-DF2 at 50 °C a dose converts or removes nearly all of the main solid in the one layer within reach, so with a deeper reach it might go on. Near or below the simulated amounts of Ni*, DFT's layers rebuild the face or react, so their saturation is unsure, and a real face may go on reacting."}, {"member": "Ni(CH2CHCH2)Cp", "note": "None up to 923 K in rev-vdW-DF2, r²SCAN+rVV10 and optB88-vdW. How much of it would form wasn't calculated. Any metal from the precursor by itself grows at this compound face's rates, though it would soon cover the face, so such growth may be false. As the precursor lands, a ligand already lets go of much of its hold on the metal, so its binding includes that, and its first barriers aren't those of the whole molecule. Whether a search finds such a form is partly chance, and can make similar precursors' binding differ by over 2 eV. The precursor's carbon has no sink in the model's main runs, so any that stays shuts the face, and limits the growth by assumption. A lack of deposition by the precursor alone, or a window's upper end, is therefore no sign that it's stable. In the other limit, if its carbon can also become graphite with no barrier, which may be too easy, the precursor alone first goes on depositing at 175 °C in rev-vdW-DF2. Only bare C atoms and chains become graphite, so any other fragments can jam the face, and delay that by over 100 K. Growth counts as self-limited at 450 to 475 °C in RPBE, though it's unlimited at a lower temperature. Only thresholds tell the two apart, so it may still rise in step with the dose. At 125 °C in r²SCAN+rVV10 the cycles don't settle, but swing, and their mean is given. Such swings need the model's uniform layer, and may not be real. Near or below the simulated amounts of Ni*, DFT's layers rebuild the face or react, so their saturation is unsure, and a real face may go on reacting.", "RPBE": 348.0}, {"member": "Ni(CO)4", "note": "None up to 923 K in rev-vdW-DF2, r²SCAN+rVV10 and RPBE. Perhaps lower in optB88-vdW. Any metal from the precursor by itself grows at this compound face's rates, though it would soon cover the face, so such growth may be false. The precursor's carbon has no sink in the model's main runs, so any that stays shuts the face, and limits the growth by assumption. A lack of deposition by the precursor alone, or a window's upper end, is therefore no sign that it's stable. In the other limit, if its carbon can also become graphite with no barrier, which may be too easy, the precursor alone first goes on depositing at 50 °C in rev-vdW-DF2. Only bare C atoms and chains become graphite, so any other fragments can jam the face, and delay that by over 100 K. In rev-vdW-DF2 at 50 to 200 °C a dose converts or removes nearly all of the main solid in the one layer within reach, so with a deeper reach it might go on. Near or below the simulated amounts of Ni*, DFT's layers rebuild the face or react, so their saturation is unsure, and a real face may go on reacting."}, {"member": "Ni(EtCp)2", "note": "None up to 923 K in rev-vdW-DF2, r²SCAN+rVV10, optB88-vdW and RPBE. In rev-vdW-DF2 and optB88-vdW it may lie at a temperature above 673 K whose equations couldn't be integrated. Any metal from the precursor by itself grows at this compound face's rates, though it would soon cover the face, so such growth may be false. The precursor's carbon has no sink in the model's main runs, so any that stays shuts the face, and limits the growth by assumption. A lack of deposition by the precursor alone, or a window's upper end, is therefore no sign that it's stable. In the other limit, if its carbon can also become graphite with no barrier, which may be too easy, the precursor alone first goes on depositing at 400 °C in rev-vdW-DF2. Only bare C atoms and chains become graphite, so any other fragments can jam the face, and delay that by over 100 K. At 400 °C in rev-vdW-DF2; 375 °C in optB88-vdW the cycles don't settle, but swing, and their mean is given. Such swings need the model's uniform layer, and may not be real."}, {"member": "Ni(Me-amd)2", "note": "None up to 923 K in rev-vdW-DF2, r²SCAN+rVV10, optB88-vdW and RPBE. How much of it would form wasn't calculated. Any metal from the precursor by itself grows at this compound face's rates, though it would soon cover the face, so such growth may be false. As the precursor lands, a ligand already lets go of much of its hold on the metal, so its binding includes that, and its first barriers aren't those of the whole molecule. Whether a search finds such a form is partly chance, and can make similar precursors' binding differ by over 2 eV. The precursor's carbon has no sink in the model's main runs, so any that stays shuts the face, and limits the growth by assumption. A lack of deposition by the precursor alone, or a window's upper end, is therefore no sign that it's stable. In the other limit, if its carbon can also become graphite with no barrier, which may be too easy, the precursor alone first goes on depositing at 175 °C in rev-vdW-DF2. Only bare C atoms and chains become graphite, so any other fragments can jam the face, and delay that by over 100 K. At 100 °C in RPBE, where no growth is given, Ni starts to deposit within 200 more cycles, though perhaps not as the pure film. A functional was run so long at one temperature at most, so growth may start late at others too. At 225 °C in rev-vdW-DF2; 250 °C in RPBE the cycles don't settle, but swing, and their mean is given. Such swings need the model's uniform layer, and may not be real. In rev-vdW-DF2 at 250 to 300 and 350 to 400 °C a dose converts or removes nearly all of the main solid in the one layer within reach, so with a deeper reach it might go on. Near or below the simulated amounts of Ni* and N*, DFT's layers rebuild the face or react, so their saturation is unsure, and a real face may go on reacting."}, {"member": "Ni(PF3)4", "note": "None up to 923 K in rev-vdW-DF2, r²SCAN+rVV10, optB88-vdW and RPBE. "}, {"member": "Ni(acac)2", "note": "None up to 923 K in rev-vdW-DF2, r²SCAN+rVV10, optB88-vdW and RPBE. As the precursor lands, a ligand already lets go of much of its hold on the metal, so its binding includes that, and its first barriers aren't those of the whole molecule. Whether a search finds such a form is partly chance, and can make similar precursors' binding differ by over 2 eV. The precursor's carbon has no sink in the model's main runs, so any that stays shuts the face, and limits the growth by assumption. A lack of deposition by the precursor alone, or a window's upper end, is therefore no sign that it's stable. In the other limit, if its carbon can also become graphite with no barrier, which may be too easy, the precursor alone still stops up to 650 °C in rev-vdW-DF2. Other residues, or fragments that don't reach bare C, can still shut the face, so that is no sign of stability either. Near or below the simulated amounts of O*, DFT's layers rebuild the face or react, so their saturation is unsure, and a real face may go on reacting."}, {"member": "Ni(dmap)2", "note": "None up to 923 K in rev-vdW-DF2, r²SCAN+rVV10, optB88-vdW and RPBE. With shared crowding, 773 K. How much of it would form wasn't calculated. Any metal from the precursor by itself grows at this compound face's rates, though it would soon cover the face, so such growth may be false. As the precursor lands, a ligand already lets go of much of its hold on the metal, so its binding includes that, and its first barriers aren't those of the whole molecule. Whether a search finds such a form is partly chance, and can make similar precursors' binding differ by over 2 eV. The precursor's carbon has no sink in the model's main runs, so any that stays shuts the face, and limits the growth by assumption. A lack of deposition by the precursor alone, or a window's upper end, is therefore no sign that it's stable. In the other limit, if its carbon can also become graphite with no barrier, which may be too easy, the precursor alone first goes on depositing at 200 °C in rev-vdW-DF2. Only bare C atoms and chains become graphite, so any other fragments can jam the face, and delay that by over 100 K. Growth counts as self-limited at 150 to 175 °C in optB88-vdW, though it's unlimited at a lower temperature. Only thresholds tell the two apart, so it may still rise in step with the dose. In rev-vdW-DF2 at 50 to 350 °C a dose converts or removes nearly all of the main solid in the one layer within reach, so with a deeper reach it might go on. Near or below the simulated amounts of Ni* and O*, DFT's layers rebuild the face or react, so their saturation is unsure, and a real face may go on reacting."}, {"member": "Ni(iPr-amd)2", "note": "None up to 923 K in rev-vdW-DF2, r²SCAN+rVV10, optB88-vdW and RPBE. How much of it would form wasn't calculated. Any metal from the precursor by itself grows at this compound face's rates, though it would soon cover the face, so such growth may be false. At 325 to 400 °C in rev-vdW-DF2; 400 to 550 °C in r²SCAN+rVV10; 350 to 400 °C in optB88-vdW the deposit rises in step with the precursor's dose, though the precursor alone deposits almost nothing. That run has only the shared steps, and may crowd the precursor's own O, N or Si differently, so either result may be false. As the precursor lands, a ligand already lets go of much of its hold on the metal, so its binding includes that, and its first barriers aren't those of the whole molecule. Whether a search finds such a form is partly chance, and can make similar precursors' binding differ by over 2 eV. The precursor's carbon has no sink in the model's main runs, so any that stays shuts the face, and limits the growth by assumption. A lack of deposition by the precursor alone, or a window's upper end, is therefore no sign that it's stable. In the other limit, if its carbon can also become graphite with no barrier, which may be too easy, the precursor alone still stops up to 650 °C in rev-vdW-DF2. Other residues, or fragments that don't reach bare C, can still shut the face, so that is no sign of stability either. In rev-vdW-DF2 at 400 °C a dose converts or removes nearly all of the main solid in the one layer within reach, so with a deeper reach it might go on."}, {"member": "Ni(iPr-dad)2", "note": "None up to 923 K in rev-vdW-DF2, r²SCAN+rVV10 and optB88-vdW. At 375 to 400 °C in RPBE the deposit's ratio of Si to Ni is over an eighth off 1, so some or all of it is another silicide or the metal, though it counts as NiSi. Any metal from the precursor by itself grows at this compound face's rates, though it would soon cover the face, so such growth may be false. At 400 to 450 °C in rev-vdW-DF2; 525 °C in r²SCAN+rVV10; 350 to 400 °C in optB88-vdW; 275 to 375 °C in RPBE the deposit rises in step with the precursor's dose, though the precursor alone deposits almost nothing. That run has only the shared steps, and may crowd the precursor's own O, N or Si differently, so either result may be false. The precursor's carbon has no sink in the model's main runs, so any that stays shuts the face, and limits the growth by assumption. A lack of deposition by the precursor alone, or a window's upper end, is therefore no sign that it's stable. In the other limit, if its carbon can also become graphite with no barrier, which may be too easy, the precursor alone first goes on depositing at 625 °C in rev-vdW-DF2. Only bare C atoms and chains become graphite, so any other fragments can jam the face, and delay that by over 100 K."}, {"member": "Ni(tmeda)Cl2", "note": "None up to 923 K in rev-vdW-DF2, r²SCAN+rVV10 and optB88-vdW. Any metal from the precursor by itself grows at this compound face's rates, though it would soon cover the face, so such growth may be false. The precursor's carbon has no sink in the model's main runs, so any that stays shuts the face, and limits the growth by assumption. A lack of deposition by the precursor alone, or a window's upper end, is therefore no sign that it's stable. Only bare C atoms and chains become graphite, so any other fragments can jam the face, and delay that by over 100 K. Each functional takes free Ni(tmeda)Cl2 at its own lowest spin, with 0 unpaired electrons in rev-vdW-DF2, but 2 in r²SCAN+rVV10 and 2 in RPBE. On the face they all began from rev-vdW-DF2's spin, so one that favours another may bind it too weakly, by up to several tenths of an eV. At 75 °C in rev-vdW-DF2 the cycles don't settle, but swing, and their mean is given. Such swings need the model's uniform layer, and may not be real. In rev-vdW-DF2 at 75 to 400 °C a dose converts or removes nearly all of the main solid in the one layer within reach, so with a deeper reach it might go on. Near or below the simulated amounts of Ni*, DFT's layers rebuild the face or react, so their saturation is unsure, and a real face may go on reacting."}, {"member": "NiCl2", "note": "None up to 923 K in rev-vdW-DF2 and r²SCAN+rVV10. Perhaps lower in optB88-vdW. At 50 °C in optB88-vdW the deposit's ratio of Si to Ni is over an eighth off 1, so some or all of it is another silicide or the metal, though it counts as NiSi. For this halide the functionals may err downhill. rev-vdW-DF2's enthalpy of NiCl2(g) → Ni(s) + Cl2(g) at 25 °C is 0.29 eV, 63% under CCSD(T)'s 0.78 (which uses the metal's measured sublimation), and optB88-vdW's is near it. So their growth, above all by the precursor alone, may be false or begin too cold. Any metal from the precursor by itself grows at this compound face's rates, though it would soon cover the face, so such growth may be false. In rev-vdW-DF2 NiCl2's dose is over 10,000 times its vapour pressure at 50 to 275 °C, so it would probably just condense there. The model doesn't let it, so any growth there may be false. In rev-vdW-DF2 at 50 to 400 °C a dose converts or removes nearly all of the main solid in the one layer within reach, so with a deeper reach it might go on. Near or below the simulated amounts of Ni*, DFT's layers rebuild the face or react, so their saturation is unsure, and a real face may go on reacting.", "RPBE": 373.0}, {"member": "NiCp(NO)", "note": "None up to 923 K in rev-vdW-DF2, r²SCAN+rVV10, optB88-vdW and RPBE. Any metal from the precursor by itself grows at this compound face's rates, though it would soon cover the face, so such growth may be false. The precursor's carbon has no sink in the model's main runs, so any that stays shuts the face, and limits the growth by assumption. A lack of deposition by the precursor alone, or a window's upper end, is therefore no sign that it's stable. In the other limit, if its carbon can also become graphite with no barrier, which may be too easy, the precursor alone still stops up to 650 °C in rev-vdW-DF2. Other residues, or fragments that don't reach bare C, can still shut the face, so that is no sign of stability either. Near or below the simulated amounts of N* and O*, DFT's layers rebuild the face or react, so their saturation is unsure, and a real face may go on reacting."}, {"member": "NiCp2", "note": "None up to 923 K in rev-vdW-DF2, r²SCAN+rVV10, optB88-vdW and RPBE. Any metal from the precursor by itself grows at this compound face's rates, though it would soon cover the face, so such growth may be false. The precursor's carbon has no sink in the model's main runs, so any that stays shuts the face, and limits the growth by assumption. A lack of deposition by the precursor alone, or a window's upper end, is therefore no sign that it's stable. In the other limit, if its carbon can also become graphite with no barrier, which may be too easy, the precursor alone first goes on depositing at 375 °C in rev-vdW-DF2. Only bare C atoms and chains become graphite, so any other fragments can jam the face, and delay that by over 100 K. Growth counts as self-limited at 600 to 650 °C in rev-vdW-DF2; 475 and 625 to 650 °C in optB88-vdW, though it's unlimited at a lower temperature. Only thresholds tell the two apart, so it may still rise in step with the dose. "}]}, {"quantity": "the lowest temperature at which the precursor by itself goes on depositing its metal, or a carbide, nitride, oxide or phosphide of it, in K", "methods_and_checks": ["Our own mean-field simulations of thermal ALD on one face of the film, every 25 °C from 50 to 650 °C, with rate constants from plane-wave DFT: rev-vdW-DF2's structures and vibrations, and each functional's single points. Doses are 10 Pa of the precursor for 2 s and 100 Pa of each co-reactant for 10 s. optB88-vdW is close kin to rev-vdW-DF2, and RPBE has no dispersion, which can give a molecule a false barrier to landing. The model has only the film's own surface and buries free carbon only where a quantity says so, so it can miss the decomposition that ends a real window. It assumes that by-products never return, so that an uphill cycle can run, that a dose of Si or B limits itself, and that just one layer of a compound film can react in a cycle, and mixes freely. It also assumes that H and a co-reactant's own species don't crowd the precursor's, though in DFT's layers they do. Many windows rest on that, so a note gives rev-vdW-DF2's value with shared crowding where it differs. Each cycle has its own list of steps, whose choice can change a carbon-bearing precursor's growth hundreds of times, and decide whether there is any. A full layer can jam, since a step's products need their whole size in it, which can give a false lack of growth. Growth can be very sensitive to those sizes: making one residue 7% smaller cut one cycle's a hundredfold, and giving fragments that differ only in H their own sizes, in place of one, moved some onsets by over 200 K, in several functionals alike. Growth counts as the film's where it's near its composition, the precursor doesn't go on depositing with its residues, and no one foreign solid stays favoured, with over one atom a nm² of its foreign elements on the face, through all the doses (in unlimited growth, the precursor's) of the last cycle, or of most of the last ones where they swing. One usually is after some dose, so a real film may be impure. Growth doesn't count as self-limited where a longer dose of the precursor, or of a co-reactant with Al or Zn, was found to raise the deposit steeply, to several layers. All four functionals put every checked deposition from a halide, a carbonyl or RuO4 too far uphill, by about half of its enthalpy's mean size, so a lack of growth, or etching, may be false even where they agree. This model missed our pass mark against published processes (70% of each outcome right, and temperatures within 50 K, better than guessing their median and 75% in order). So did an earlier version, whose cases guided its changes. It ran at its own doses, on flat faces, and is fitted to no case, but wasn't built blind to any. Growth counted, self-limited or not, at any temperature that the paper tried, unless one foreign solid stayed favoured. The figures are rev-vdW-DF2's. Its new cases are too few for a pass. Of 6 processes that grew the metal, it grew it in 3, but all of those are just old cases with one more dose. In 6 that grew an oxide or a nitride, it grew no metal, but nothing else either. For 7 precursors, its temperatures of decomposition were a mean 219 K from the published ones (42% of the absolute temperature; +162 K with its sign), or 120 K (23%; +40 K) if their carbon can become graphite, against 85 K for guessing their median. Many of the published ones are only upper bounds, and one is disputed. On the old cases, which are no test of the changes, it grew the metal in 19 of the 24 that did (RPBE in 4, and rev-vdW-DF2 in 2 if every adsorbate crowds every other), and wrongly in 3 of the 11 that didn't. It was off by 78 K (16%; +58 K) in 18 lowest reported temperatures of growth, against 47 K for guessing, and by 267 K (50%; +255 K) in 8 of decomposition, or 126 K (24%; +37 K) with graphite, against 86 K. Temperatures outside 50 to 650 °C count as those ends, and without graphite 9 of the 15 precursors didn't decompose below 650 °C. Most of the processes that grew the metal burn the ligands of Ru, Rh or Ir, and none confirms the model's growth from a chloride, or of a silicide or an aluminide. The model also missed our pass mark on published processes for Co, Cu, Ni, Pt, W and four nitrides, with no silicide or aluminide among them. They were listed beforehand, but the model was then changed after runs on closely related cycles, and a few weren't calculated. In rev-vdW-DF2 it grew the metal in 13 of 15 that did (7 if every adsorbate crowds every other, and 4 in RPBE), though two of those were only a Cu precursor's own decomposition. The count stayed at 13 until more of nitrogen's steps were added, which made it 14, but that came after these results had been seen, so the gain is no test. It grew the metal in just 2 of 12 more that had been set aside as poorer tests. It grew a conducting nitride in 2 of 10 that did, and only from 450 °C. Of 28 that gave an oxide, another nitride or nothing, it wrongly grew the conductor in 11 (4 with that crowding), and nothing in 14. With O₂ or O₃ as the only co-reactant, all 12 processes of Co, Cu, Ni and W really gave oxides, but it gave the metal in 7. It was off by a mean 122 K (23% of the absolute temperature; +89 K with its sign) in 11 lowest reported temperatures of growth, most of all on the nitrides, against 79 K for guessing their median. In 11 temperatures of decomposition, many only bounds and none on Cu or Ni, it was off by 264 K (51%; +264 K), or 135 K (26%; +84 K) with graphite, against 66 K. Those figures count as 650 °C the 2 that didn't grow below that, and the 7 that didn't decompose (1 with graphite)."], "members": [{"member": "Ni(CH2CHCH2)2", "note": "Any metal from the precursor by itself grows at this compound face's rates, though it would soon cover the face, so such growth may be false. As the precursor lands, a ligand already lets go of much of its hold on the metal, so its binding includes that, and its first barriers aren't those of the whole molecule. Whether a search finds such a form is partly chance, and can make similar precursors' binding differ by over 2 eV. The precursor's carbon has no sink in the model's main runs, so any that stays shuts the face, and limits the growth by assumption. A lack of deposition by the precursor alone, or a window's upper end, is therefore no sign that it's stable. In the other limit, if its carbon can also become graphite with no barrier, which may be too easy, the precursor alone first goes on depositing at 150 °C in rev-vdW-DF2. Only bare C atoms and chains become graphite, so any other fragments can jam the face, and delay that by over 100 K. Near or below the simulated amounts of Ni*, DFT's layers rebuild the face or react, so their saturation is unsure, and a real face may go on reacting.", "rev-vdW-DF2": 448.0}, {"member": "Ni(CH2CHCH2)Cp", "note": "With shared crowding, 598 K. Any metal from the precursor by itself grows at this compound face's rates, though it would soon cover the face, so such growth may be false. As the precursor lands, a ligand already lets go of much of its hold on the metal, so its binding includes that, and its first barriers aren't those of the whole molecule. Whether a search finds such a form is partly chance, and can make similar precursors' binding differ by over 2 eV. The precursor's carbon has no sink in the model's main runs, so any that stays shuts the face, and limits the growth by assumption. A lack of deposition by the precursor alone, or a window's upper end, is therefore no sign that it's stable. In the other limit, if its carbon can also become graphite with no barrier, which may be too easy, the precursor alone first goes on depositing at 175 °C in rev-vdW-DF2. Only bare C atoms and chains become graphite, so any other fragments can jam the face, and delay that by over 100 K. Near or below the simulated amounts of Ni*, DFT's layers rebuild the face or react, so their saturation is unsure, and a real face may go on reacting.", "rev-vdW-DF2": 798.0, "r²SCAN+rVV10": 873.0, "optB88-vdW": 773.0}, {"member": "Ni(CO)4", "note": "Perhaps lower in rev-vdW-DF2 and optB88-vdW. Any metal from the precursor by itself grows at this compound face's rates, though it would soon cover the face, so such growth may be false. The precursor's carbon has no sink in the model's main runs, so any that stays shuts the face, and limits the growth by assumption. A lack of deposition by the precursor alone, or a window's upper end, is therefore no sign that it's stable. In the other limit, if its carbon can also become graphite with no barrier, which may be too easy, the precursor alone first goes on depositing at 50 °C in rev-vdW-DF2. Only bare C atoms and chains become graphite, so any other fragments can jam the face, and delay that by over 100 K. Near or below the simulated amounts of Ni*, DFT's layers rebuild the face or react, so their saturation is unsure, and a real face may go on reacting.", "r²SCAN+rVV10": 348.0, "RPBE": 598.0}, {"member": "Ni(EtCp)2", "note": "No temperature can be given in r²SCAN+rVV10 and RPBE. With shared crowding, 448 K. Any metal from the precursor by itself grows at this compound face's rates, though it would soon cover the face, so such growth may be false. The precursor's carbon has no sink in the model's main runs, so any that stays shuts the face, and limits the growth by assumption. A lack of deposition by the precursor alone, or a window's upper end, is therefore no sign that it's stable. In the other limit, if its carbon can also become graphite with no barrier, which may be too easy, the precursor alone first goes on depositing at 400 °C in rev-vdW-DF2. Only bare C atoms and chains become graphite, so any other fragments can jam the face, and delay that by over 100 K.", "rev-vdW-DF2": 723.0}, {"member": "Ni(Me-amd)2", "note": "Any metal from the precursor by itself grows at this compound face's rates, though it would soon cover the face, so such growth may be false. As the precursor lands, a ligand already lets go of much of its hold on the metal, so its binding includes that, and its first barriers aren't those of the whole molecule. Whether a search finds such a form is partly chance, and can make similar precursors' binding differ by over 2 eV. The precursor's carbon has no sink in the model's main runs, so any that stays shuts the face, and limits the growth by assumption. A lack of deposition by the precursor alone, or a window's upper end, is therefore no sign that it's stable. In the other limit, if its carbon can also become graphite with no barrier, which may be too easy, the precursor alone first goes on depositing at 175 °C in rev-vdW-DF2. Only bare C atoms and chains become graphite, so any other fragments can jam the face, and delay that by over 100 K. Near or below the simulated amounts of Ni* and N*, DFT's layers rebuild the face or react, so their saturation is unsure, and a real face may go on reacting.", "rev-vdW-DF2": 448.0, "optB88-vdW": 448.0, "RPBE": 423.0}, {"member": "Ni(PF3)4", "note": "None up to 923 K in rev-vdW-DF2, r²SCAN+rVV10, optB88-vdW and RPBE. "}, {"member": "Ni(acac)2", "note": "No temperature can be given in rev-vdW-DF2, r²SCAN+rVV10, optB88-vdW and RPBE. As the precursor lands, a ligand already lets go of much of its hold on the metal, so its binding includes that, and its first barriers aren't those of the whole molecule. Whether a search finds such a form is partly chance, and can make similar precursors' binding differ by over 2 eV. The precursor's carbon has no sink in the model's main runs, so any that stays shuts the face, and limits the growth by assumption. A lack of deposition by the precursor alone, or a window's upper end, is therefore no sign that it's stable. In the other limit, if its carbon can also become graphite with no barrier, which may be too easy, the precursor alone still stops up to 650 °C in rev-vdW-DF2. Other residues, or fragments that don't reach bare C, can still shut the face, so that is no sign of stability either. Near or below the simulated amounts of O*, DFT's layers rebuild the face or react, so their saturation is unsure, and a real face may go on reacting."}, {"member": "Ni(dmap)2", "note": "Any metal from the precursor by itself grows at this compound face's rates, though it would soon cover the face, so such growth may be false. As the precursor lands, a ligand already lets go of much of its hold on the metal, so its binding includes that, and its first barriers aren't those of the whole molecule. Whether a search finds such a form is partly chance, and can make similar precursors' binding differ by over 2 eV. The precursor's carbon has no sink in the model's main runs, so any that stays shuts the face, and limits the growth by assumption. A lack of deposition by the precursor alone, or a window's upper end, is therefore no sign that it's stable. In the other limit, if its carbon can also become graphite with no barrier, which may be too easy, the precursor alone first goes on depositing at 200 °C in rev-vdW-DF2. Only bare C atoms and chains become graphite, so any other fragments can jam the face, and delay that by over 100 K. Near or below the simulated amounts of Ni* and O*, DFT's layers rebuild the face or react, so their saturation is unsure, and a real face may go on reacting."}, {"member": "Ni(iPr-amd)2", "note": "No temperature can be given in optB88-vdW and RPBE. With shared crowding, 623 K. Any metal from the precursor by itself grows at this compound face's rates, though it would soon cover the face, so such growth may be false. At 325 to 400 °C in rev-vdW-DF2; 400 to 550 °C in r²SCAN+rVV10; 350 to 400 °C in optB88-vdW the deposit rises in step with the precursor's dose, though the precursor alone deposits almost nothing. That run has only the shared steps, and may crowd the precursor's own O, N or Si differently, so either result may be false. As the precursor lands, a ligand already lets go of much of its hold on the metal, so its binding includes that, and its first barriers aren't those of the whole molecule. Whether a search finds such a form is partly chance, and can make similar precursors' binding differ by over 2 eV. The precursor's carbon has no sink in the model's main runs, so any that stays shuts the face, and limits the growth by assumption. A lack of deposition by the precursor alone, or a window's upper end, is therefore no sign that it's stable. In the other limit, if its carbon can also become graphite with no barrier, which may be too easy, the precursor alone still stops up to 650 °C in rev-vdW-DF2. Other residues, or fragments that don't reach bare C, can still shut the face, so that is no sign of stability either.", "rev-vdW-DF2": 873.0, "r²SCAN+rVV10": 923.0}, {"member": "Ni(iPr-dad)2", "note": "With shared crowding, none. Any metal from the precursor by itself grows at this compound face's rates, though it would soon cover the face, so such growth may be false. At 400 to 450 °C in rev-vdW-DF2; 525 °C in r²SCAN+rVV10; 350 to 400 °C in optB88-vdW; 275 to 375 °C in RPBE the deposit rises in step with the precursor's dose, though the precursor alone deposits almost nothing. That run has only the shared steps, and may crowd the precursor's own O, N or Si differently, so either result may be false. The precursor's carbon has no sink in the model's main runs, so any that stays shuts the face, and limits the growth by assumption. A lack of deposition by the precursor alone, or a window's upper end, is therefore no sign that it's stable. In the other limit, if its carbon can also become graphite with no barrier, which may be too easy, the precursor alone first goes on depositing at 625 °C in rev-vdW-DF2. Only bare C atoms and chains become graphite, so any other fragments can jam the face, and delay that by over 100 K.", "r²SCAN+rVV10": 823.0, "optB88-vdW": 873.0}, {"member": "Ni(tmeda)Cl2", "note": "Any metal from the precursor by itself grows at this compound face's rates, though it would soon cover the face, so such growth may be false. The precursor's carbon has no sink in the model's main runs, so any that stays shuts the face, and limits the growth by assumption. A lack of deposition by the precursor alone, or a window's upper end, is therefore no sign that it's stable. Only bare C atoms and chains become graphite, so any other fragments can jam the face, and delay that by over 100 K. Each functional takes free Ni(tmeda)Cl2 at its own lowest spin, with 0 unpaired electrons in rev-vdW-DF2, but 2 in r²SCAN+rVV10 and 2 in RPBE. On the face they all began from rev-vdW-DF2's spin, so one that favours another may bind it too weakly, by up to several tenths of an eV. Near or below the simulated amounts of Ni*, DFT's layers rebuild the face or react, so their saturation is unsure, and a real face may go on reacting."}, {"member": "NiCl2", "note": "For this halide the functionals may err downhill. rev-vdW-DF2's enthalpy of NiCl2(g) → Ni(s) + Cl2(g) at 25 °C is 0.29 eV, 63% under CCSD(T)'s 0.78 (which uses the metal's measured sublimation), and optB88-vdW's is near it. So their growth, above all by the precursor alone, may be false or begin too cold. Any metal from the precursor by itself grows at this compound face's rates, though it would soon cover the face, so such growth may be false. In rev-vdW-DF2 NiCl2's dose is over 10,000 times its vapour pressure at 50 to 275 °C, so it would probably just condense there. The model doesn't let it, so any growth there may be false. Near or below the simulated amounts of Ni*, DFT's layers rebuild the face or react, so their saturation is unsure, and a real face may go on reacting.", "rev-vdW-DF2": 448.0, "r²SCAN+rVV10": 923.0, "RPBE": 898.0}, {"member": "NiCp(NO)", "note": "Any metal from the precursor by itself grows at this compound face's rates, though it would soon cover the face, so such growth may be false. The precursor's carbon has no sink in the model's main runs, so any that stays shuts the face, and limits the growth by assumption. A lack of deposition by the precursor alone, or a window's upper end, is therefore no sign that it's stable. In the other limit, if its carbon can also become graphite with no barrier, which may be too easy, the precursor alone still stops up to 650 °C in rev-vdW-DF2. Other residues, or fragments that don't reach bare C, can still shut the face, so that is no sign of stability either. Near or below the simulated amounts of N* and O*, DFT's layers rebuild the face or react, so their saturation is unsure, and a real face may go on reacting.", "rev-vdW-DF2": 823.0, "r²SCAN+rVV10": 873.0, "optB88-vdW": 823.0, "RPBE": 823.0}, {"member": "NiCp2", "note": "No temperature can be given in r²SCAN+rVV10 and RPBE. Any metal from the precursor by itself grows at this compound face's rates, though it would soon cover the face, so such growth may be false. The precursor's carbon has no sink in the model's main runs, so any that stays shuts the face, and limits the growth by assumption. A lack of deposition by the precursor alone, or a window's upper end, is therefore no sign that it's stable. In the other limit, if its carbon can also become graphite with no barrier, which may be too easy, the precursor alone first goes on depositing at 375 °C in rev-vdW-DF2. Only bare C atoms and chains become graphite, so any other fragments can jam the face, and delay that by over 100 K.", "rev-vdW-DF2": 723.0, "optB88-vdW": 723.0}]}, {"quantity": "the lowest temperature at which one dose of the precursor by itself leaves a C atom a nm² in broken ligands, in K", "methods_and_checks": ["Our own mean-field simulations of thermal ALD on one face of the film, every 25 °C from 50 to 650 °C, with rate constants from plane-wave DFT: rev-vdW-DF2's structures and vibrations, and each functional's single points. Doses are 10 Pa of the precursor for 2 s and 100 Pa of each co-reactant for 10 s. optB88-vdW is close kin to rev-vdW-DF2, and RPBE has no dispersion, which can give a molecule a false barrier to landing. The model has only the film's own surface and buries free carbon only where a quantity says so, so it can miss the decomposition that ends a real window. It assumes that by-products never return, so that an uphill cycle can run, that a dose of Si or B limits itself, and that just one layer of a compound film can react in a cycle, and mixes freely. It also assumes that H and a co-reactant's own species don't crowd the precursor's, though in DFT's layers they do. Many windows rest on that, so a note gives rev-vdW-DF2's value with shared crowding where it differs. Each cycle has its own list of steps, whose choice can change a carbon-bearing precursor's growth hundreds of times, and decide whether there is any. A full layer can jam, since a step's products need their whole size in it, which can give a false lack of growth. Growth can be very sensitive to those sizes: making one residue 7% smaller cut one cycle's a hundredfold, and giving fragments that differ only in H their own sizes, in place of one, moved some onsets by over 200 K, in several functionals alike. Growth counts as the film's where it's near its composition, the precursor doesn't go on depositing with its residues, and no one foreign solid stays favoured, with over one atom a nm² of its foreign elements on the face, through all the doses (in unlimited growth, the precursor's) of the last cycle, or of most of the last ones where they swing. One usually is after some dose, so a real film may be impure. Growth doesn't count as self-limited where a longer dose of the precursor, or of a co-reactant with Al or Zn, was found to raise the deposit steeply, to several layers. All four functionals put every checked deposition from a halide, a carbonyl or RuO4 too far uphill, by about half of its enthalpy's mean size, so a lack of growth, or etching, may be false even where they agree. This model missed our pass mark against published processes (70% of each outcome right, and temperatures within 50 K, better than guessing their median and 75% in order). So did an earlier version, whose cases guided its changes. It ran at its own doses, on flat faces, and is fitted to no case, but wasn't built blind to any. Growth counted, self-limited or not, at any temperature that the paper tried, unless one foreign solid stayed favoured. The figures are rev-vdW-DF2's. Its new cases are too few for a pass. Of 6 processes that grew the metal, it grew it in 3, but all of those are just old cases with one more dose. In 6 that grew an oxide or a nitride, it grew no metal, but nothing else either. For 7 precursors, its temperatures of decomposition were a mean 219 K from the published ones (42% of the absolute temperature; +162 K with its sign), or 120 K (23%; +40 K) if their carbon can become graphite, against 85 K for guessing their median. Many of the published ones are only upper bounds, and one is disputed. On the old cases, which are no test of the changes, it grew the metal in 19 of the 24 that did (RPBE in 4, and rev-vdW-DF2 in 2 if every adsorbate crowds every other), and wrongly in 3 of the 11 that didn't. It was off by 78 K (16%; +58 K) in 18 lowest reported temperatures of growth, against 47 K for guessing, and by 267 K (50%; +255 K) in 8 of decomposition, or 126 K (24%; +37 K) with graphite, against 86 K. Temperatures outside 50 to 650 °C count as those ends, and without graphite 9 of the 15 precursors didn't decompose below 650 °C. Most of the processes that grew the metal burn the ligands of Ru, Rh or Ir, and none confirms the model's growth from a chloride, or of a silicide or an aluminide. The model also missed our pass mark on published processes for Co, Cu, Ni, Pt, W and four nitrides, with no silicide or aluminide among them. They were listed beforehand, but the model was then changed after runs on closely related cycles, and a few weren't calculated. In rev-vdW-DF2 it grew the metal in 13 of 15 that did (7 if every adsorbate crowds every other, and 4 in RPBE), though two of those were only a Cu precursor's own decomposition. The count stayed at 13 until more of nitrogen's steps were added, which made it 14, but that came after these results had been seen, so the gain is no test. It grew the metal in just 2 of 12 more that had been set aside as poorer tests. It grew a conducting nitride in 2 of 10 that did, and only from 450 °C. Of 28 that gave an oxide, another nitride or nothing, it wrongly grew the conductor in 11 (4 with that crowding), and nothing in 14. With O₂ or O₃ as the only co-reactant, all 12 processes of Co, Cu, Ni and W really gave oxides, but it gave the metal in 7. It was off by a mean 122 K (23% of the absolute temperature; +89 K with its sign) in 11 lowest reported temperatures of growth, most of all on the nitrides, against 79 K for guessing their median. In 11 temperatures of decomposition, many only bounds and none on Cu or Ni, it was off by 264 K (51%; +264 K), or 135 K (26%; +84 K) with graphite, against 66 K. Those figures count as 650 °C the 2 that didn't grow below that, and the 7 that didn't decompose (1 with graphite)."], "members": [{"member": "Ni(CH2CHCH2)2", "note": "Perhaps lower in rev-vdW-DF2, r²SCAN+rVV10, optB88-vdW and RPBE. With shared crowding, 373 K. Any metal from the precursor by itself grows at this compound face's rates, though it would soon cover the face, so such growth may be false. As the precursor lands, a ligand already lets go of much of its hold on the metal, so its binding includes that, and its first barriers aren't those of the whole molecule. Whether a search finds such a form is partly chance, and can make similar precursors' binding differ by over 2 eV. The precursor's carbon has no sink in the model's main runs, so any that stays shuts the face, and limits the growth by assumption. A lack of deposition by the precursor alone, or a window's upper end, is therefore no sign that it's stable. In the other limit, if its carbon can also become graphite with no barrier, which may be too easy, the precursor alone first goes on depositing at 150 °C in rev-vdW-DF2. Only bare C atoms and chains become graphite, so any other fragments can jam the face, and delay that by over 100 K. Near or below the simulated amounts of Ni*, DFT's layers rebuild the face or react, so their saturation is unsure, and a real face may go on reacting."}, {"member": "Ni(CH2CHCH2)Cp", "note": "Perhaps lower in rev-vdW-DF2, r²SCAN+rVV10, optB88-vdW and RPBE. With shared crowding, 348 K. Any metal from the precursor by itself grows at this compound face's rates, though it would soon cover the face, so such growth may be false. As the precursor lands, a ligand already lets go of much of its hold on the metal, so its binding includes that, and its first barriers aren't those of the whole molecule. Whether a search finds such a form is partly chance, and can make similar precursors' binding differ by over 2 eV. The precursor's carbon has no sink in the model's main runs, so any that stays shuts the face, and limits the growth by assumption. A lack of deposition by the precursor alone, or a window's upper end, is therefore no sign that it's stable. In the other limit, if its carbon can also become graphite with no barrier, which may be too easy, the precursor alone first goes on depositing at 175 °C in rev-vdW-DF2. Only bare C atoms and chains become graphite, so any other fragments can jam the face, and delay that by over 100 K. Near or below the simulated amounts of Ni*, DFT's layers rebuild the face or react, so their saturation is unsure, and a real face may go on reacting."}, {"member": "Ni(CO)4", "note": "None up to 923 K in RPBE. With shared crowding, none. Any metal from the precursor by itself grows at this compound face's rates, though it would soon cover the face, so such growth may be false. The precursor's carbon has no sink in the model's main runs, so any that stays shuts the face, and limits the growth by assumption. A lack of deposition by the precursor alone, or a window's upper end, is therefore no sign that it's stable. In the other limit, if its carbon can also become graphite with no barrier, which may be too easy, the precursor alone first goes on depositing at 50 °C in rev-vdW-DF2. Only bare C atoms and chains become graphite, so any other fragments can jam the face, and delay that by over 100 K. Near or below the simulated amounts of Ni*, DFT's layers rebuild the face or react, so their saturation is unsure, and a real face may go on reacting.", "r²SCAN+rVV10": 848.0, "optB88-vdW": 823.0}, {"member": "Ni(EtCp)2", "note": "None up to 923 K in RPBE. Perhaps lower in rev-vdW-DF2, r²SCAN+rVV10 and optB88-vdW. Any metal from the precursor by itself grows at this compound face's rates, though it would soon cover the face, so such growth may be false. The precursor's carbon has no sink in the model's main runs, so any that stays shuts the face, and limits the growth by assumption. A lack of deposition by the precursor alone, or a window's upper end, is therefore no sign that it's stable. In the other limit, if its carbon can also become graphite with no barrier, which may be too easy, the precursor alone first goes on depositing at 400 °C in rev-vdW-DF2. Only bare C atoms and chains become graphite, so any other fragments can jam the face, and delay that by over 100 K."}, {"member": "Ni(Me-amd)2", "note": "Perhaps lower in rev-vdW-DF2, r²SCAN+rVV10, optB88-vdW and RPBE. With shared crowding, 348 K. Any metal from the precursor by itself grows at this compound face's rates, though it would soon cover the face, so such growth may be false. As the precursor lands, a ligand already lets go of much of its hold on the metal, so its binding includes that, and its first barriers aren't those of the whole molecule. Whether a search finds such a form is partly chance, and can make similar precursors' binding differ by over 2 eV. The precursor's carbon has no sink in the model's main runs, so any that stays shuts the face, and limits the growth by assumption. A lack of deposition by the precursor alone, or a window's upper end, is therefore no sign that it's stable. In the other limit, if its carbon can also become graphite with no barrier, which may be too easy, the precursor alone first goes on depositing at 175 °C in rev-vdW-DF2. Only bare C atoms and chains become graphite, so any other fragments can jam the face, and delay that by over 100 K. Near or below the simulated amounts of Ni* and N*, DFT's layers rebuild the face or react, so their saturation is unsure, and a real face may go on reacting."}, {"member": "Ni(acac)2", "note": "Perhaps lower in rev-vdW-DF2, r²SCAN+rVV10, optB88-vdW and RPBE. With shared crowding, 398 K. As the precursor lands, a ligand already lets go of much of its hold on the metal, so its binding includes that, and its first barriers aren't those of the whole molecule. Whether a search finds such a form is partly chance, and can make similar precursors' binding differ by over 2 eV. The precursor's carbon has no sink in the model's main runs, so any that stays shuts the face, and limits the growth by assumption. A lack of deposition by the precursor alone, or a window's upper end, is therefore no sign that it's stable. In the other limit, if its carbon can also become graphite with no barrier, which may be too easy, the precursor alone still stops up to 650 °C in rev-vdW-DF2. Other residues, or fragments that don't reach bare C, can still shut the face, so that is no sign of stability either. Near or below the simulated amounts of O*, DFT's layers rebuild the face or react, so their saturation is unsure, and a real face may go on reacting."}, {"member": "Ni(dmap)2", "note": "Perhaps lower in rev-vdW-DF2, r²SCAN+rVV10, optB88-vdW and RPBE. With shared crowding, 398 K. Any metal from the precursor by itself grows at this compound face's rates, though it would soon cover the face, so such growth may be false. As the precursor lands, a ligand already lets go of much of its hold on the metal, so its binding includes that, and its first barriers aren't those of the whole molecule. Whether a search finds such a form is partly chance, and can make similar precursors' binding differ by over 2 eV. The precursor's carbon has no sink in the model's main runs, so any that stays shuts the face, and limits the growth by assumption. A lack of deposition by the precursor alone, or a window's upper end, is therefore no sign that it's stable. In the other limit, if its carbon can also become graphite with no barrier, which may be too easy, the precursor alone first goes on depositing at 200 °C in rev-vdW-DF2. Only bare C atoms and chains become graphite, so any other fragments can jam the face, and delay that by over 100 K. Near or below the simulated amounts of Ni* and O*, DFT's layers rebuild the face or react, so their saturation is unsure, and a real face may go on reacting."}, {"member": "Ni(iPr-amd)2", "note": "Perhaps lower in rev-vdW-DF2, r²SCAN+rVV10, optB88-vdW and RPBE. Any metal from the precursor by itself grows at this compound face's rates, though it would soon cover the face, so such growth may be false. At 325 to 400 °C in rev-vdW-DF2; 400 to 550 °C in r²SCAN+rVV10; 350 to 400 °C in optB88-vdW the deposit rises in step with the precursor's dose, though the precursor alone deposits almost nothing. That run has only the shared steps, and may crowd the precursor's own O, N or Si differently, so either result may be false. As the precursor lands, a ligand already lets go of much of its hold on the metal, so its binding includes that, and its first barriers aren't those of the whole molecule. Whether a search finds such a form is partly chance, and can make similar precursors' binding differ by over 2 eV. The precursor's carbon has no sink in the model's main runs, so any that stays shuts the face, and limits the growth by assumption. A lack of deposition by the precursor alone, or a window's upper end, is therefore no sign that it's stable. In the other limit, if its carbon can also become graphite with no barrier, which may be too easy, the precursor alone still stops up to 650 °C in rev-vdW-DF2. Other residues, or fragments that don't reach bare C, can still shut the face, so that is no sign of stability either."}, {"member": "Ni(iPr-dad)2", "note": "Perhaps lower in rev-vdW-DF2, r²SCAN+rVV10, optB88-vdW and RPBE. Any metal from the precursor by itself grows at this compound face's rates, though it would soon cover the face, so such growth may be false. At 400 to 450 °C in rev-vdW-DF2; 525 °C in r²SCAN+rVV10; 350 to 400 °C in optB88-vdW; 275 to 375 °C in RPBE the deposit rises in step with the precursor's dose, though the precursor alone deposits almost nothing. That run has only the shared steps, and may crowd the precursor's own O, N or Si differently, so either result may be false. The precursor's carbon has no sink in the model's main runs, so any that stays shuts the face, and limits the growth by assumption. A lack of deposition by the precursor alone, or a window's upper end, is therefore no sign that it's stable. In the other limit, if its carbon can also become graphite with no barrier, which may be too easy, the precursor alone first goes on depositing at 625 °C in rev-vdW-DF2. Only bare C atoms and chains become graphite, so any other fragments can jam the face, and delay that by over 100 K."}, {"member": "Ni(tmeda)Cl2", "note": "None up to 923 K in rev-vdW-DF2 and RPBE. Any metal from the precursor by itself grows at this compound face's rates, though it would soon cover the face, so such growth may be false. The precursor's carbon has no sink in the model's main runs, so any that stays shuts the face, and limits the growth by assumption. A lack of deposition by the precursor alone, or a window's upper end, is therefore no sign that it's stable. Only bare C atoms and chains become graphite, so any other fragments can jam the face, and delay that by over 100 K. Each functional takes free Ni(tmeda)Cl2 at its own lowest spin, with 0 unpaired electrons in rev-vdW-DF2, but 2 in r²SCAN+rVV10 and 2 in RPBE. On the face they all began from rev-vdW-DF2's spin, so one that favours another may bind it too weakly, by up to several tenths of an eV. Near or below the simulated amounts of Ni*, DFT's layers rebuild the face or react, so their saturation is unsure, and a real face may go on reacting.", "optB88-vdW": 723.0}, {"member": "NiCp(NO)", "note": "Perhaps lower in rev-vdW-DF2, r²SCAN+rVV10, optB88-vdW and RPBE. Any metal from the precursor by itself grows at this compound face's rates, though it would soon cover the face, so such growth may be false. The precursor's carbon has no sink in the model's main runs, so any that stays shuts the face, and limits the growth by assumption. A lack of deposition by the precursor alone, or a window's upper end, is therefore no sign that it's stable. In the other limit, if its carbon can also become graphite with no barrier, which may be too easy, the precursor alone still stops up to 650 °C in rev-vdW-DF2. Other residues, or fragments that don't reach bare C, can still shut the face, so that is no sign of stability either. Near or below the simulated amounts of N* and O*, DFT's layers rebuild the face or react, so their saturation is unsure, and a real face may go on reacting."}, {"member": "NiCp2", "note": "None up to 923 K in RPBE. Perhaps lower in rev-vdW-DF2, r²SCAN+rVV10 and optB88-vdW. Any metal from the precursor by itself grows at this compound face's rates, though it would soon cover the face, so such growth may be false. The precursor's carbon has no sink in the model's main runs, so any that stays shuts the face, and limits the growth by assumption. A lack of deposition by the precursor alone, or a window's upper end, is therefore no sign that it's stable. In the other limit, if its carbon can also become graphite with no barrier, which may be too easy, the precursor alone first goes on depositing at 375 °C in rev-vdW-DF2. Only bare C atoms and chains become graphite, so any other fragments can jam the face, and delay that by over 100 K."}]}, {"quantity": "the lowest temperature at which the precursor by itself goes on depositing if its carbon can also become graphite with no barrier, in K", "methods_and_checks": ["Our own mean-field simulations of thermal ALD on one face of the film, every 25 °C from 50 to 650 °C, with rate constants from plane-wave DFT: rev-vdW-DF2's structures and vibrations, and each functional's single points. Doses are 10 Pa of the precursor for 2 s and 100 Pa of each co-reactant for 10 s. optB88-vdW is close kin to rev-vdW-DF2, and RPBE has no dispersion, which can give a molecule a false barrier to landing. The model has only the film's own surface and buries free carbon only where a quantity says so, so it can miss the decomposition that ends a real window. It assumes that by-products never return, so that an uphill cycle can run, that a dose of Si or B limits itself, and that just one layer of a compound film can react in a cycle, and mixes freely. It also assumes that H and a co-reactant's own species don't crowd the precursor's, though in DFT's layers they do. Many windows rest on that, so a note gives rev-vdW-DF2's value with shared crowding where it differs. Each cycle has its own list of steps, whose choice can change a carbon-bearing precursor's growth hundreds of times, and decide whether there is any. A full layer can jam, since a step's products need their whole size in it, which can give a false lack of growth. Growth can be very sensitive to those sizes: making one residue 7% smaller cut one cycle's a hundredfold, and giving fragments that differ only in H their own sizes, in place of one, moved some onsets by over 200 K, in several functionals alike. Growth counts as the film's where it's near its composition, the precursor doesn't go on depositing with its residues, and no one foreign solid stays favoured, with over one atom a nm² of its foreign elements on the face, through all the doses (in unlimited growth, the precursor's) of the last cycle, or of most of the last ones where they swing. One usually is after some dose, so a real film may be impure. Growth doesn't count as self-limited where a longer dose of the precursor, or of a co-reactant with Al or Zn, was found to raise the deposit steeply, to several layers. All four functionals put every checked deposition from a halide, a carbonyl or RuO4 too far uphill, by about half of its enthalpy's mean size, so a lack of growth, or etching, may be false even where they agree. This model missed our pass mark against published processes (70% of each outcome right, and temperatures within 50 K, better than guessing their median and 75% in order). So did an earlier version, whose cases guided its changes. It ran at its own doses, on flat faces, and is fitted to no case, but wasn't built blind to any. Growth counted, self-limited or not, at any temperature that the paper tried, unless one foreign solid stayed favoured. The figures are rev-vdW-DF2's. Its new cases are too few for a pass. Of 6 processes that grew the metal, it grew it in 3, but all of those are just old cases with one more dose. In 6 that grew an oxide or a nitride, it grew no metal, but nothing else either. For 7 precursors, its temperatures of decomposition were a mean 219 K from the published ones (42% of the absolute temperature; +162 K with its sign), or 120 K (23%; +40 K) if their carbon can become graphite, against 85 K for guessing their median. Many of the published ones are only upper bounds, and one is disputed. On the old cases, which are no test of the changes, it grew the metal in 19 of the 24 that did (RPBE in 4, and rev-vdW-DF2 in 2 if every adsorbate crowds every other), and wrongly in 3 of the 11 that didn't. It was off by 78 K (16%; +58 K) in 18 lowest reported temperatures of growth, against 47 K for guessing, and by 267 K (50%; +255 K) in 8 of decomposition, or 126 K (24%; +37 K) with graphite, against 86 K. Temperatures outside 50 to 650 °C count as those ends, and without graphite 9 of the 15 precursors didn't decompose below 650 °C. Most of the processes that grew the metal burn the ligands of Ru, Rh or Ir, and none confirms the model's growth from a chloride, or of a silicide or an aluminide. The model also missed our pass mark on published processes for Co, Cu, Ni, Pt, W and four nitrides, with no silicide or aluminide among them. They were listed beforehand, but the model was then changed after runs on closely related cycles, and a few weren't calculated. In rev-vdW-DF2 it grew the metal in 13 of 15 that did (7 if every adsorbate crowds every other, and 4 in RPBE), though two of those were only a Cu precursor's own decomposition. The count stayed at 13 until more of nitrogen's steps were added, which made it 14, but that came after these results had been seen, so the gain is no test. It grew the metal in just 2 of 12 more that had been set aside as poorer tests. It grew a conducting nitride in 2 of 10 that did, and only from 450 °C. Of 28 that gave an oxide, another nitride or nothing, it wrongly grew the conductor in 11 (4 with that crowding), and nothing in 14. With O₂ or O₃ as the only co-reactant, all 12 processes of Co, Cu, Ni and W really gave oxides, but it gave the metal in 7. It was off by a mean 122 K (23% of the absolute temperature; +89 K with its sign) in 11 lowest reported temperatures of growth, most of all on the nitrides, against 79 K for guessing their median. In 11 temperatures of decomposition, many only bounds and none on Cu or Ni, it was off by 264 K (51%; +264 K), or 135 K (26%; +84 K) with graphite, against 66 K. Those figures count as 650 °C the 2 that didn't grow below that, and the 7 that didn't decompose (1 with graphite)."], "members": [{"member": "Ni(CH2CHCH2)2", "note": "Any metal from the precursor by itself grows at this compound face's rates, though it would soon cover the face, so such growth may be false. As the precursor lands, a ligand already lets go of much of its hold on the metal, so its binding includes that, and its first barriers aren't those of the whole molecule. Whether a search finds such a form is partly chance, and can make similar precursors' binding differ by over 2 eV. The precursor's carbon has no sink in the model's main runs, so any that stays shuts the face, and limits the growth by assumption. A lack of deposition by the precursor alone, or a window's upper end, is therefore no sign that it's stable. In the other limit, if its carbon can also become graphite with no barrier, which may be too easy, the precursor alone first goes on depositing at 150 °C in rev-vdW-DF2. Only bare C atoms and chains become graphite, so any other fragments can jam the face, and delay that by over 100 K. Near or below the simulated amounts of Ni*, DFT's layers rebuild the face or react, so their saturation is unsure, and a real face may go on reacting.", "rev-vdW-DF2": 423.0, "r²SCAN+rVV10": 448.0, "optB88-vdW": 423.0}, {"member": "Ni(CH2CHCH2)Cp", "note": "Any metal from the precursor by itself grows at this compound face's rates, though it would soon cover the face, so such growth may be false. As the precursor lands, a ligand already lets go of much of its hold on the metal, so its binding includes that, and its first barriers aren't those of the whole molecule. Whether a search finds such a form is partly chance, and can make similar precursors' binding differ by over 2 eV. The precursor's carbon has no sink in the model's main runs, so any that stays shuts the face, and limits the growth by assumption. A lack of deposition by the precursor alone, or a window's upper end, is therefore no sign that it's stable. In the other limit, if its carbon can also become graphite with no barrier, which may be too easy, the precursor alone first goes on depositing at 175 °C in rev-vdW-DF2. Only bare C atoms and chains become graphite, so any other fragments can jam the face, and delay that by over 100 K. Near or below the simulated amounts of Ni*, DFT's layers rebuild the face or react, so their saturation is unsure, and a real face may go on reacting.", "rev-vdW-DF2": 448.0}, {"member": "Ni(CO)4", "note": "Perhaps lower in rev-vdW-DF2 and optB88-vdW. Any metal from the precursor by itself grows at this compound face's rates, though it would soon cover the face, so such growth may be false. The precursor's carbon has no sink in the model's main runs, so any that stays shuts the face, and limits the growth by assumption. A lack of deposition by the precursor alone, or a window's upper end, is therefore no sign that it's stable. In the other limit, if its carbon can also become graphite with no barrier, which may be too easy, the precursor alone first goes on depositing at 50 °C in rev-vdW-DF2. Only bare C atoms and chains become graphite, so any other fragments can jam the face, and delay that by over 100 K. Near or below the simulated amounts of Ni*, DFT's layers rebuild the face or react, so their saturation is unsure, and a real face may go on reacting.", "r²SCAN+rVV10": 348.0, "RPBE": 598.0}, {"member": "Ni(EtCp)2", "note": "No temperature can be given in RPBE. With shared crowding, 448 K. Any metal from the precursor by itself grows at this compound face's rates, though it would soon cover the face, so such growth may be false. The precursor's carbon has no sink in the model's main runs, so any that stays shuts the face, and limits the growth by assumption. A lack of deposition by the precursor alone, or a window's upper end, is therefore no sign that it's stable. In the other limit, if its carbon can also become graphite with no barrier, which may be too easy, the precursor alone first goes on depositing at 400 °C in rev-vdW-DF2. Only bare C atoms and chains become graphite, so any other fragments can jam the face, and delay that by over 100 K.", "rev-vdW-DF2": 673.0, "r²SCAN+rVV10": 723.0}, {"member": "Ni(Me-amd)2", "note": "Any metal from the precursor by itself grows at this compound face's rates, though it would soon cover the face, so such growth may be false. As the precursor lands, a ligand already lets go of much of its hold on the metal, so its binding includes that, and its first barriers aren't those of the whole molecule. Whether a search finds such a form is partly chance, and can make similar precursors' binding differ by over 2 eV. The precursor's carbon has no sink in the model's main runs, so any that stays shuts the face, and limits the growth by assumption. A lack of deposition by the precursor alone, or a window's upper end, is therefore no sign that it's stable. In the other limit, if its carbon can also become graphite with no barrier, which may be too easy, the precursor alone first goes on depositing at 175 °C in rev-vdW-DF2. Only bare C atoms and chains become graphite, so any other fragments can jam the face, and delay that by over 100 K. Near or below the simulated amounts of Ni* and N*, DFT's layers rebuild the face or react, so their saturation is unsure, and a real face may go on reacting.", "rev-vdW-DF2": 448.0, "optB88-vdW": 448.0, "RPBE": 423.0}, {"member": "Ni(acac)2", "note": "No temperature can be given in rev-vdW-DF2, r²SCAN+rVV10, optB88-vdW and RPBE. As the precursor lands, a ligand already lets go of much of its hold on the metal, so its binding includes that, and its first barriers aren't those of the whole molecule. Whether a search finds such a form is partly chance, and can make similar precursors' binding differ by over 2 eV. The precursor's carbon has no sink in the model's main runs, so any that stays shuts the face, and limits the growth by assumption. A lack of deposition by the precursor alone, or a window's upper end, is therefore no sign that it's stable. In the other limit, if its carbon can also become graphite with no barrier, which may be too easy, the precursor alone still stops up to 650 °C in rev-vdW-DF2. Other residues, or fragments that don't reach bare C, can still shut the face, so that is no sign of stability either. Near or below the simulated amounts of O*, DFT's layers rebuild the face or react, so their saturation is unsure, and a real face may go on reacting."}, {"member": "Ni(dmap)2", "note": "Any metal from the precursor by itself grows at this compound face's rates, though it would soon cover the face, so such growth may be false. As the precursor lands, a ligand already lets go of much of its hold on the metal, so its binding includes that, and its first barriers aren't those of the whole molecule. Whether a search finds such a form is partly chance, and can make similar precursors' binding differ by over 2 eV. The precursor's carbon has no sink in the model's main runs, so any that stays shuts the face, and limits the growth by assumption. A lack of deposition by the precursor alone, or a window's upper end, is therefore no sign that it's stable. In the other limit, if its carbon can also become graphite with no barrier, which may be too easy, the precursor alone first goes on depositing at 200 °C in rev-vdW-DF2. Only bare C atoms and chains become graphite, so any other fragments can jam the face, and delay that by over 100 K. Near or below the simulated amounts of Ni* and O*, DFT's layers rebuild the face or react, so their saturation is unsure, and a real face may go on reacting."}, {"member": "Ni(iPr-amd)2", "note": "No temperature can be given in rev-vdW-DF2, r²SCAN+rVV10, optB88-vdW and RPBE. With shared crowding, 573 K. Any metal from the precursor by itself grows at this compound face's rates, though it would soon cover the face, so such growth may be false. At 325 to 400 °C in rev-vdW-DF2; 400 to 550 °C in r²SCAN+rVV10; 350 to 400 °C in optB88-vdW the deposit rises in step with the precursor's dose, though the precursor alone deposits almost nothing. That run has only the shared steps, and may crowd the precursor's own O, N or Si differently, so either result may be false. As the precursor lands, a ligand already lets go of much of its hold on the metal, so its binding includes that, and its first barriers aren't those of the whole molecule. Whether a search finds such a form is partly chance, and can make similar precursors' binding differ by over 2 eV. The precursor's carbon has no sink in the model's main runs, so any that stays shuts the face, and limits the growth by assumption. A lack of deposition by the precursor alone, or a window's upper end, is therefore no sign that it's stable. In the other limit, if its carbon can also become graphite with no barrier, which may be too easy, the precursor alone still stops up to 650 °C in rev-vdW-DF2. Other residues, or fragments that don't reach bare C, can still shut the face, so that is no sign of stability either."}, {"member": "Ni(iPr-dad)2", "note": "No temperature can be given in r²SCAN+rVV10 and optB88-vdW. With shared crowding, none. Any metal from the precursor by itself grows at this compound face's rates, though it would soon cover the face, so such growth may be false. At 400 to 450 °C in rev-vdW-DF2; 525 °C in r²SCAN+rVV10; 350 to 400 °C in optB88-vdW; 275 to 375 °C in RPBE the deposit rises in step with the precursor's dose, though the precursor alone deposits almost nothing. That run has only the shared steps, and may crowd the precursor's own O, N or Si differently, so either result may be false. The precursor's carbon has no sink in the model's main runs, so any that stays shuts the face, and limits the growth by assumption. A lack of deposition by the precursor alone, or a window's upper end, is therefore no sign that it's stable. In the other limit, if its carbon can also become graphite with no barrier, which may be too easy, the precursor alone first goes on depositing at 625 °C in rev-vdW-DF2. Only bare C atoms and chains become graphite, so any other fragments can jam the face, and delay that by over 100 K.", "rev-vdW-DF2": 898.0}, {"member": "Ni(tmeda)Cl2", "note": "Any metal from the precursor by itself grows at this compound face's rates, though it would soon cover the face, so such growth may be false. The precursor's carbon has no sink in the model's main runs, so any that stays shuts the face, and limits the growth by assumption. A lack of deposition by the precursor alone, or a window's upper end, is therefore no sign that it's stable. Only bare C atoms and chains become graphite, so any other fragments can jam the face, and delay that by over 100 K. Each functional takes free Ni(tmeda)Cl2 at its own lowest spin, with 0 unpaired electrons in rev-vdW-DF2, but 2 in r²SCAN+rVV10 and 2 in RPBE. On the face they all began from rev-vdW-DF2's spin, so one that favours another may bind it too weakly, by up to several tenths of an eV. Near or below the simulated amounts of Ni*, DFT's layers rebuild the face or react, so their saturation is unsure, and a real face may go on reacting."}, {"member": "NiCp(NO)", "note": "No temperature can be given in rev-vdW-DF2, r²SCAN+rVV10, optB88-vdW and RPBE. Any metal from the precursor by itself grows at this compound face's rates, though it would soon cover the face, so such growth may be false. The precursor's carbon has no sink in the model's main runs, so any that stays shuts the face, and limits the growth by assumption. A lack of deposition by the precursor alone, or a window's upper end, is therefore no sign that it's stable. In the other limit, if its carbon can also become graphite with no barrier, which may be too easy, the precursor alone still stops up to 650 °C in rev-vdW-DF2. Other residues, or fragments that don't reach bare C, can still shut the face, so that is no sign of stability either. Near or below the simulated amounts of N* and O*, DFT's layers rebuild the face or react, so their saturation is unsure, and a real face may go on reacting."}, {"member": "NiCp2", "note": "No temperature can be given in RPBE. With shared crowding, 673 K. Any metal from the precursor by itself grows at this compound face's rates, though it would soon cover the face, so such growth may be false. The precursor's carbon has no sink in the model's main runs, so any that stays shuts the face, and limits the growth by assumption. A lack of deposition by the precursor alone, or a window's upper end, is therefore no sign that it's stable. In the other limit, if its carbon can also become graphite with no barrier, which may be too easy, the precursor alone first goes on depositing at 375 °C in rev-vdW-DF2. Only bare C atoms and chains become graphite, so any other fragments can jam the face, and delay that by over 100 K.", "rev-vdW-DF2": 648.0, "r²SCAN+rVV10": 673.0, "optB88-vdW": 673.0}]}, {"quantity": "the width of the film's window of self-limited growth up to 400 °C, in K (25 for each temperature in it)", "methods_and_checks": ["Our own mean-field simulations of thermal ALD on one face of the film, every 25 °C from 50 to 650 °C, with rate constants from plane-wave DFT: rev-vdW-DF2's structures and vibrations, and each functional's single points. Doses are 10 Pa of the precursor for 2 s and 100 Pa of each co-reactant for 10 s. optB88-vdW is close kin to rev-vdW-DF2, and RPBE has no dispersion, which can give a molecule a false barrier to landing. The model has only the film's own surface and buries free carbon only where a quantity says so, so it can miss the decomposition that ends a real window. It assumes that by-products never return, so that an uphill cycle can run, that a dose of Si or B limits itself, and that just one layer of a compound film can react in a cycle, and mixes freely. It also assumes that H and a co-reactant's own species don't crowd the precursor's, though in DFT's layers they do. Many windows rest on that, so a note gives rev-vdW-DF2's value with shared crowding where it differs. Each cycle has its own list of steps, whose choice can change a carbon-bearing precursor's growth hundreds of times, and decide whether there is any. A full layer can jam, since a step's products need their whole size in it, which can give a false lack of growth. Growth can be very sensitive to those sizes: making one residue 7% smaller cut one cycle's a hundredfold, and giving fragments that differ only in H their own sizes, in place of one, moved some onsets by over 200 K, in several functionals alike. Growth counts as the film's where it's near its composition, the precursor doesn't go on depositing with its residues, and no one foreign solid stays favoured, with over one atom a nm² of its foreign elements on the face, through all the doses (in unlimited growth, the precursor's) of the last cycle, or of most of the last ones where they swing. One usually is after some dose, so a real film may be impure. Growth doesn't count as self-limited where a longer dose of the precursor, or of a co-reactant with Al or Zn, was found to raise the deposit steeply, to several layers. All four functionals put every checked deposition from a halide, a carbonyl or RuO4 too far uphill, by about half of its enthalpy's mean size, so a lack of growth, or etching, may be false even where they agree. This model missed our pass mark against published processes (70% of each outcome right, and temperatures within 50 K, better than guessing their median and 75% in order). So did an earlier version, whose cases guided its changes. It ran at its own doses, on flat faces, and is fitted to no case, but wasn't built blind to any. Growth counted, self-limited or not, at any temperature that the paper tried, unless one foreign solid stayed favoured. The figures are rev-vdW-DF2's. Its new cases are too few for a pass. Of 6 processes that grew the metal, it grew it in 3, but all of those are just old cases with one more dose. In 6 that grew an oxide or a nitride, it grew no metal, but nothing else either. For 7 precursors, its temperatures of decomposition were a mean 219 K from the published ones (42% of the absolute temperature; +162 K with its sign), or 120 K (23%; +40 K) if their carbon can become graphite, against 85 K for guessing their median. Many of the published ones are only upper bounds, and one is disputed. On the old cases, which are no test of the changes, it grew the metal in 19 of the 24 that did (RPBE in 4, and rev-vdW-DF2 in 2 if every adsorbate crowds every other), and wrongly in 3 of the 11 that didn't. It was off by 78 K (16%; +58 K) in 18 lowest reported temperatures of growth, against 47 K for guessing, and by 267 K (50%; +255 K) in 8 of decomposition, or 126 K (24%; +37 K) with graphite, against 86 K. Temperatures outside 50 to 650 °C count as those ends, and without graphite 9 of the 15 precursors didn't decompose below 650 °C. Most of the processes that grew the metal burn the ligands of Ru, Rh or Ir, and none confirms the model's growth from a chloride, or of a silicide or an aluminide. The model also missed our pass mark on published processes for Co, Cu, Ni, Pt, W and four nitrides, with no silicide or aluminide among them. They were listed beforehand, but the model was then changed after runs on closely related cycles, and a few weren't calculated. In rev-vdW-DF2 it grew the metal in 13 of 15 that did (7 if every adsorbate crowds every other, and 4 in RPBE), though two of those were only a Cu precursor's own decomposition. The count stayed at 13 until more of nitrogen's steps were added, which made it 14, but that came after these results had been seen, so the gain is no test. It grew the metal in just 2 of 12 more that had been set aside as poorer tests. It grew a conducting nitride in 2 of 10 that did, and only from 450 °C. Of 28 that gave an oxide, another nitride or nothing, it wrongly grew the conductor in 11 (4 with that crowding), and nothing in 14. With O₂ or O₃ as the only co-reactant, all 12 processes of Co, Cu, Ni and W really gave oxides, but it gave the metal in 7. It was off by a mean 122 K (23% of the absolute temperature; +89 K with its sign) in 11 lowest reported temperatures of growth, most of all on the nitrides, against 79 K for guessing their median. In 11 temperatures of decomposition, many only bounds and none on Cu or Ni, it was off by 264 K (51%; +264 K), or 135 K (26%; +84 K) with graphite, against 66 K. Those figures count as 650 °C the 2 that didn't grow below that, and the 7 that didn't decompose (1 with graphite)."], "members": [{"member": "Ni(CH2CHCH2)2", "note": "Any metal from the precursor by itself grows at this compound face's rates, though it would soon cover the face, so such growth may be false. As the precursor lands, a ligand already lets go of much of its hold on the metal, so its binding includes that, and its first barriers aren't those of the whole molecule. Whether a search finds such a form is partly chance, and can make similar precursors' binding differ by over 2 eV. The precursor's carbon has no sink in the model's main runs, so any that stays shuts the face, and limits the growth by assumption. A lack of deposition by the precursor alone, or a window's upper end, is therefore no sign that it's stable. In the other limit, if its carbon can also become graphite with no barrier, which may be too easy, the precursor alone first goes on depositing at 150 °C in rev-vdW-DF2. Only bare C atoms and chains become graphite, so any other fragments can jam the face, and delay that by over 100 K. At 50 and 125 °C in rev-vdW-DF2; 125 to 175 °C in r²SCAN+rVV10; 50 to 75 and 125 °C in optB88-vdW; 50 and 175 to 200 °C in RPBE the cycles don't settle, but swing, and their mean is given. Such swings need the model's uniform layer, and may not be real. In rev-vdW-DF2 at 50 °C a dose converts or removes nearly all of the main solid in the one layer within reach, so with a deeper reach it might go on. Near or below the simulated amounts of Ni*, DFT's layers rebuild the face or react, so their saturation is unsure, and a real face may go on reacting.", "rev-vdW-DF2": 0.0, "r²SCAN+rVV10": 0.0, "optB88-vdW": 0.0, "RPBE": 0.0}, {"member": "Ni(CH2CHCH2)Cp", "note": "Any metal from the precursor by itself grows at this compound face's rates, though it would soon cover the face, so such growth may be false. As the precursor lands, a ligand already lets go of much of its hold on the metal, so its binding includes that, and its first barriers aren't those of the whole molecule. Whether a search finds such a form is partly chance, and can make similar precursors' binding differ by over 2 eV. The precursor's carbon has no sink in the model's main runs, so any that stays shuts the face, and limits the growth by assumption. A lack of deposition by the precursor alone, or a window's upper end, is therefore no sign that it's stable. In the other limit, if its carbon can also become graphite with no barrier, which may be too easy, the precursor alone first goes on depositing at 175 °C in rev-vdW-DF2. Only bare C atoms and chains become graphite, so any other fragments can jam the face, and delay that by over 100 K. Growth counts as self-limited at 450 to 475 °C in RPBE, though it's unlimited at a lower temperature. Only thresholds tell the two apart, so it may still rise in step with the dose. At 125 °C in r²SCAN+rVV10 the cycles don't settle, but swing, and their mean is given. Such swings need the model's uniform layer, and may not be real. Near or below the simulated amounts of Ni*, DFT's layers rebuild the face or react, so their saturation is unsure, and a real face may go on reacting.", "rev-vdW-DF2": 0.0, "r²SCAN+rVV10": 0.0, "optB88-vdW": 0.0, "RPBE": 25.0}, {"member": "Ni(CO)4", "note": "Any metal from the precursor by itself grows at this compound face's rates, though it would soon cover the face, so such growth may be false. The precursor's carbon has no sink in the model's main runs, so any that stays shuts the face, and limits the growth by assumption. A lack of deposition by the precursor alone, or a window's upper end, is therefore no sign that it's stable. In the other limit, if its carbon can also become graphite with no barrier, which may be too easy, the precursor alone first goes on depositing at 50 °C in rev-vdW-DF2. Only bare C atoms and chains become graphite, so any other fragments can jam the face, and delay that by over 100 K. In rev-vdW-DF2 at 50 to 200 °C a dose converts or removes nearly all of the main solid in the one layer within reach, so with a deeper reach it might go on. Near or below the simulated amounts of Ni*, DFT's layers rebuild the face or react, so their saturation is unsure, and a real face may go on reacting.", "rev-vdW-DF2": 0.0, "r²SCAN+rVV10": 0.0, "optB88-vdW": 25.0, "RPBE": 0.0}, {"member": "Ni(EtCp)2", "note": "Any metal from the precursor by itself grows at this compound face's rates, though it would soon cover the face, so such growth may be false. The precursor's carbon has no sink in the model's main runs, so any that stays shuts the face, and limits the growth by assumption. A lack of deposition by the precursor alone, or a window's upper end, is therefore no sign that it's stable. In the other limit, if its carbon can also become graphite with no barrier, which may be too easy, the precursor alone first goes on depositing at 400 °C in rev-vdW-DF2. Only bare C atoms and chains become graphite, so any other fragments can jam the face, and delay that by over 100 K. At 400 °C in rev-vdW-DF2; 375 °C in optB88-vdW the cycles don't settle, but swing, and their mean is given. Such swings need the model's uniform layer, and may not be real.", "rev-vdW-DF2": 0.0, "r²SCAN+rVV10": 0.0, "optB88-vdW": 0.0, "RPBE": 0.0}, {"member": "Ni(Me-amd)2", "note": "Any metal from the precursor by itself grows at this compound face's rates, though it would soon cover the face, so such growth may be false. As the precursor lands, a ligand already lets go of much of its hold on the metal, so its binding includes that, and its first barriers aren't those of the whole molecule. Whether a search finds such a form is partly chance, and can make similar precursors' binding differ by over 2 eV. The precursor's carbon has no sink in the model's main runs, so any that stays shuts the face, and limits the growth by assumption. A lack of deposition by the precursor alone, or a window's upper end, is therefore no sign that it's stable. In the other limit, if its carbon can also become graphite with no barrier, which may be too easy, the precursor alone first goes on depositing at 175 °C in rev-vdW-DF2. Only bare C atoms and chains become graphite, so any other fragments can jam the face, and delay that by over 100 K. At 100 °C in RPBE, where no growth is given, Ni starts to deposit within 200 more cycles, though perhaps not as the pure film. A functional was run so long at one temperature at most, so growth may start late at others too. At 225 °C in rev-vdW-DF2; 250 °C in RPBE the cycles don't settle, but swing, and their mean is given. Such swings need the model's uniform layer, and may not be real. In rev-vdW-DF2 at 250 to 300 and 350 to 400 °C a dose converts or removes nearly all of the main solid in the one layer within reach, so with a deeper reach it might go on. Near or below the simulated amounts of Ni* and N*, DFT's layers rebuild the face or react, so their saturation is unsure, and a real face may go on reacting.", "rev-vdW-DF2": 0.0, "r²SCAN+rVV10": 0.0, "optB88-vdW": 0.0, "RPBE": 0.0}, {"member": "Ni(PF3)4", "rev-vdW-DF2": 0.0, "r²SCAN+rVV10": 0.0, "optB88-vdW": 0.0, "RPBE": 0.0}, {"member": "Ni(acac)2", "note": "As the precursor lands, a ligand already lets go of much of its hold on the metal, so its binding includes that, and its first barriers aren't those of the whole molecule. Whether a search finds such a form is partly chance, and can make similar precursors' binding differ by over 2 eV. The precursor's carbon has no sink in the model's main runs, so any that stays shuts the face, and limits the growth by assumption. A lack of deposition by the precursor alone, or a window's upper end, is therefore no sign that it's stable. In the other limit, if its carbon can also become graphite with no barrier, which may be too easy, the precursor alone still stops up to 650 °C in rev-vdW-DF2. Other residues, or fragments that don't reach bare C, can still shut the face, so that is no sign of stability either. Near or below the simulated amounts of O*, DFT's layers rebuild the face or react, so their saturation is unsure, and a real face may go on reacting.", "rev-vdW-DF2": 0.0, "r²SCAN+rVV10": 0.0, "optB88-vdW": 0.0, "RPBE": 0.0}, {"member": "Ni(dmap)2", "note": "Any metal from the precursor by itself grows at this compound face's rates, though it would soon cover the face, so such growth may be false. As the precursor lands, a ligand already lets go of much of its hold on the metal, so its binding includes that, and its first barriers aren't those of the whole molecule. Whether a search finds such a form is partly chance, and can make similar precursors' binding differ by over 2 eV. The precursor's carbon has no sink in the model's main runs, so any that stays shuts the face, and limits the growth by assumption. A lack of deposition by the precursor alone, or a window's upper end, is therefore no sign that it's stable. In the other limit, if its carbon can also become graphite with no barrier, which may be too easy, the precursor alone first goes on depositing at 200 °C in rev-vdW-DF2. Only bare C atoms and chains become graphite, so any other fragments can jam the face, and delay that by over 100 K. Growth counts as self-limited at 150 to 175 °C in optB88-vdW, though it's unlimited at a lower temperature. Only thresholds tell the two apart, so it may still rise in step with the dose. In rev-vdW-DF2 at 50 to 350 °C a dose converts or removes nearly all of the main solid in the one layer within reach, so with a deeper reach it might go on. Near or below the simulated amounts of Ni* and O*, DFT's layers rebuild the face or react, so their saturation is unsure, and a real face may go on reacting.", "rev-vdW-DF2": 0.0, "r²SCAN+rVV10": 0.0, "optB88-vdW": 0.0, "RPBE": 0.0}, {"member": "Ni(iPr-amd)2", "note": "Any metal from the precursor by itself grows at this compound face's rates, though it would soon cover the face, so such growth may be false. At 325 to 400 °C in rev-vdW-DF2; 400 to 550 °C in r²SCAN+rVV10; 350 to 400 °C in optB88-vdW the deposit rises in step with the precursor's dose, though the precursor alone deposits almost nothing. That run has only the shared steps, and may crowd the precursor's own O, N or Si differently, so either result may be false. As the precursor lands, a ligand already lets go of much of its hold on the metal, so its binding includes that, and its first barriers aren't those of the whole molecule. Whether a search finds such a form is partly chance, and can make similar precursors' binding differ by over 2 eV. The precursor's carbon has no sink in the model's main runs, so any that stays shuts the face, and limits the growth by assumption. A lack of deposition by the precursor alone, or a window's upper end, is therefore no sign that it's stable. In the other limit, if its carbon can also become graphite with no barrier, which may be too easy, the precursor alone still stops up to 650 °C in rev-vdW-DF2. Other residues, or fragments that don't reach bare C, can still shut the face, so that is no sign of stability either. In rev-vdW-DF2 at 400 °C a dose converts or removes nearly all of the main solid in the one layer within reach, so with a deeper reach it might go on.", "rev-vdW-DF2": 0.0, "r²SCAN+rVV10": 0.0, "optB88-vdW": 0.0, "RPBE": 0.0}, {"member": "Ni(iPr-dad)2", "note": "At 375 to 400 °C in RPBE the deposit's ratio of Si to Ni is over an eighth off 1, so some or all of it is another silicide or the metal, though it counts as NiSi. Any metal from the precursor by itself grows at this compound face's rates, though it would soon cover the face, so such growth may be false. At 400 to 450 °C in rev-vdW-DF2; 525 °C in r²SCAN+rVV10; 350 to 400 °C in optB88-vdW; 275 to 375 °C in RPBE the deposit rises in step with the precursor's dose, though the precursor alone deposits almost nothing. That run has only the shared steps, and may crowd the precursor's own O, N or Si differently, so either result may be false. The precursor's carbon has no sink in the model's main runs, so any that stays shuts the face, and limits the growth by assumption. A lack of deposition by the precursor alone, or a window's upper end, is therefore no sign that it's stable. In the other limit, if its carbon can also become graphite with no barrier, which may be too easy, the precursor alone first goes on depositing at 625 °C in rev-vdW-DF2. Only bare C atoms and chains become graphite, so any other fragments can jam the face, and delay that by over 100 K.", "rev-vdW-DF2": 0.0, "r²SCAN+rVV10": 0.0, "optB88-vdW": 0.0, "RPBE": 0.0}, {"member": "Ni(tmeda)Cl2", "note": "Any metal from the precursor by itself grows at this compound face's rates, though it would soon cover the face, so such growth may be false. The precursor's carbon has no sink in the model's main runs, so any that stays shuts the face, and limits the growth by assumption. A lack of deposition by the precursor alone, or a window's upper end, is therefore no sign that it's stable. Only bare C atoms and chains become graphite, so any other fragments can jam the face, and delay that by over 100 K. Each functional takes free Ni(tmeda)Cl2 at its own lowest spin, with 0 unpaired electrons in rev-vdW-DF2, but 2 in r²SCAN+rVV10 and 2 in RPBE. On the face they all began from rev-vdW-DF2's spin, so one that favours another may bind it too weakly, by up to several tenths of an eV. At 75 °C in rev-vdW-DF2 the cycles don't settle, but swing, and their mean is given. Such swings need the model's uniform layer, and may not be real. In rev-vdW-DF2 at 75 to 400 °C a dose converts or removes nearly all of the main solid in the one layer within reach, so with a deeper reach it might go on. Near or below the simulated amounts of Ni*, DFT's layers rebuild the face or react, so their saturation is unsure, and a real face may go on reacting.", "rev-vdW-DF2": 0.0, "r²SCAN+rVV10": 0.0, "optB88-vdW": 0.0}, {"member": "NiCl2", "note": "At 50 °C in optB88-vdW the deposit's ratio of Si to Ni is over an eighth off 1, so some or all of it is another silicide or the metal, though it counts as NiSi. For this halide the functionals may err downhill. rev-vdW-DF2's enthalpy of NiCl2(g) → Ni(s) + Cl2(g) at 25 °C is 0.29 eV, 63% under CCSD(T)'s 0.78 (which uses the metal's measured sublimation), and optB88-vdW's is near it. So their growth, above all by the precursor alone, may be false or begin too cold. Any metal from the precursor by itself grows at this compound face's rates, though it would soon cover the face, so such growth may be false. In rev-vdW-DF2 NiCl2's dose is over 10,000 times its vapour pressure at 50 to 275 °C, so it would probably just condense there. The model doesn't let it, so any growth there may be false. In rev-vdW-DF2 at 50 to 400 °C a dose converts or removes nearly all of the main solid in the one layer within reach, so with a deeper reach it might go on. Near or below the simulated amounts of Ni*, DFT's layers rebuild the face or react, so their saturation is unsure, and a real face may go on reacting.", "rev-vdW-DF2": 0.0, "r²SCAN+rVV10": 0.0, "optB88-vdW": 25.0, "RPBE": 325.0}, {"member": "NiCp(NO)", "note": "Any metal from the precursor by itself grows at this compound face's rates, though it would soon cover the face, so such growth may be false. The precursor's carbon has no sink in the model's main runs, so any that stays shuts the face, and limits the growth by assumption. A lack of deposition by the precursor alone, or a window's upper end, is therefore no sign that it's stable. In the other limit, if its carbon can also become graphite with no barrier, which may be too easy, the precursor alone still stops up to 650 °C in rev-vdW-DF2. Other residues, or fragments that don't reach bare C, can still shut the face, so that is no sign of stability either. Near or below the simulated amounts of N* and O*, DFT's layers rebuild the face or react, so their saturation is unsure, and a real face may go on reacting.", "rev-vdW-DF2": 0.0, "r²SCAN+rVV10": 0.0, "optB88-vdW": 0.0, "RPBE": 0.0}, {"member": "NiCp2", "note": "Any metal from the precursor by itself grows at this compound face's rates, though it would soon cover the face, so such growth may be false. The precursor's carbon has no sink in the model's main runs, so any that stays shuts the face, and limits the growth by assumption. A lack of deposition by the precursor alone, or a window's upper end, is therefore no sign that it's stable. In the other limit, if its carbon can also become graphite with no barrier, which may be too easy, the precursor alone first goes on depositing at 375 °C in rev-vdW-DF2. Only bare C atoms and chains become graphite, so any other fragments can jam the face, and delay that by over 100 K. Growth counts as self-limited at 600 to 650 °C in rev-vdW-DF2; 475 and 625 to 650 °C in optB88-vdW, though it's unlimited at a lower temperature. Only thresholds tell the two apart, so it may still rise in step with the dose. ", "rev-vdW-DF2": 0.0, "r²SCAN+rVV10": 0.0, "optB88-vdW": 0.0, "RPBE": 0.0}]}]}